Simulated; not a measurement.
{"series": "the Ga 2p line of a film, from that of the GaN beside it, by the film", "what_changes": "the film or its model, and with it the interfaces' bonds and dipoles", "about": "These values are gathered from the members' own records, and the series may have further members that aren't given here. A pair of members is compared in the methods that have both. The methods disagree on it if two put it in opposite orders, each by more than any stated margin, and it's otherwise too close to tell if one is within that margin. Signs are counted likewise. A percentage is null where the mean size is within the margin. Agreement between methods doesn't show that they're right.", "quantities": [{"quantity": "the shift between their mean lines, in eV", "methods_and_checks": ["XPS binding energies by ΔSCF in VASP 6.6.1, with plane waves to 420 eV and PAW potentials, in the screened hybrid HSE06, the meta-GGA r²SCAN and the GGA PBEsol, each self-consistent. A binding energy is the total energy with one core electron taken from one atom, less the ground state's, with the atoms held. The valence electrons relax about the hole. The hole is spherical and has no spin, and the other core electrons are frozen, so there are no multiplets, spin–orbit splittings, satellites or widths. The structures were relaxed beforehand in our DFT code's HSE06. The runs have the one k-point (¼, ¼, ¼). The electron leaves the cell, and the hole's periodic images are removed by this study's own solution of Komsa and Pasquarello's model, with the layers' calculated optical permittivities. That leaves a lone hole at its nearest interface, with the thick layer on each side going on for ever, and with any layer of under 8.5 Å between them as it is. No layer has free carriers. Each binding energy is calculated as a difference from the same line in a gas. A shift uses no measured value. The valence edge of GaN is its bulk's, at the layer's middle in the clean stack, in each functional's own bands, and a crystal's includes spin–orbit coupling. Its distance from this cell's last filled level is our DFT code's, with r²SCAN's for PBEsol. A measurement from the Fermi level is higher by that level's height over the edge. Against measurements, this study's HSE06 values (r²SCAN's at metals) were off on average by 0.32 eV (28.4%) in 55 shifts of atoms at interfaces or defects (with the right sign in 50 of the 51 of 0.3 eV or more), 0.33 eV (12.1%) in 16 shifts between layers (with the right sign in 16 of the 16 of 0.3 eV or more) and 0.42 eV (42% of a typical shift of 1 eV) in 38 lines counted from another element's or from a metal's Fermi level. Our marks are 25% with nine right signs in ten for each of the first two groups, and 0.5 eV for the third. By those, the first misses. Without GeO₂'s values, whose miss led us to change Ge's PAW file, the first group was 0.29 eV (26.6%) off, and the first misses. 49 more measured values have no calculated one. A measured peak's assignment to a bonding is itself often inferred, and some were measured on another shell, as Ga's and Ge's 3d. Of the shifts in the first two groups, Ga's 6 were 0.39 eV (55%) off, too small. As a test of the frozen core, HSE06's shifts between gas molecules were set against all-electron ΔSCF in PySCF: Ga 2p was, on average over 2 shifts, 0.08 eV (5%) too large. Each value is a layer's mean, in one small model, and atoms of one bonding differ by a few tenths of an eV in a glass. The core is frozen but for the hole."], "members": [{"member": "Al₀.₂₅Ga₀.₇₅N, in a stack of Al₀.₂₅Ga₀.₇₅N on GaN(0001)", "HSE06": 0.1, "r²SCAN": 0.1, "PBEsol": 0.1}, {"member": "Al₀.₅Ga₀.₅N, in a stack of Al₀.₅Ga₀.₅N on GaN(0001)", "HSE06": 0.18, "r²SCAN": 0.2, "PBEsol": 0.19}], "agreement": {"margin": 0.1, "all methods": {"on_each_member's_sign": {"agree": 1, "disagree": 0, "too_close_to_tell": 1}, "on_each_pair's_order": {"agree": 0, "disagree": 0, "too_close_to_tell": 1}}, "r²SCAN against HSE06": {"on_each_member's_sign": {"agree": 1, "disagree": 0, "too_close_to_tell": 1}, "on_each_pair's_order": {"agree": 0, "disagree": 0, "too_close_to_tell": 1}, "mean_difference": 0.01, "mean_absolute_difference_as_percent_of_the_mean_size": 7.1, "mean_absolute_difference_in_changes_between_members_as_percent_of_their_mean_size": null}, "PBEsol against HSE06": {"on_each_member's_sign": {"agree": 1, "disagree": 0, "too_close_to_tell": 1}, "on_each_pair's_order": {"agree": 0, "disagree": 0, "too_close_to_tell": 1}, "mean_difference": 0.005, "mean_absolute_difference_as_percent_of_the_mean_size": 3.6, "mean_absolute_difference_in_changes_between_members_as_percent_of_their_mean_size": null}}}]}